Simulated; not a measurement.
{"series": "Local modes of O_i in wurtzite ZnO, by charge", "what_changes": "the charge", "about": "These values are gathered from the members' own records, and the series may have further members that aren't given here. A pair of members is compared in the methods that have both. The methods disagree on it if two put it in opposite orders, each by more than any stated margin, and it's otherwise too close to tell if one is within that margin. Signs are counted likewise. A percentage is null where the mean size is within the margin. Agreement between methods doesn't show that they're right.", "quantities": [{"quantity": "the harmonic wavenumber of the highest local vibrational mode of the defect's light atoms and their neighbours, in cm⁻¹", "methods_and_checks": ["Plane-wave PAW DFT in VASP, by finite displacements, in cells of 64 to 224 sites. Each method relaxes the defect itself, on one fixed lattice. A mode counts as local only outside the host's phonon bands, so a defect with none may still vibrate faster than one whose mode lies in a gap between them. Another method's value is for the mode that is highest in r²SCAN, though it may not be that method's own highest. It's r²SCAN's value times their ratio, which may be from a smaller cell or fewer k-points. A small v is a vacancy. For modes of heavier atoms, r²SCAN passed a check against 45 measured lines in semiconductors, with none in an oxide. It found no mode for one. Its harmonic values of the rest were 2.0% off on average and 9% at worst, and its changes between defects in one host were 8% off, with the right sign in 269 of the 270 that were over 3%. HSE06 was about 2% off, and PBEsol and RPBE 3 to 4% too low."], "members": [{"member": "0", "note": "In r²SCAN it lies 60% above the host's phonon bands. The light atom with the largest share is O (49%), which is nearest to O at 1.47 Å and Zn at 1.94 Å.", "r²SCAN": 934.0, "HSE06": 1043.0, "PBEsol": 925.0, "RPBE": 910.0}, {"member": "+1", "note": "In r²SCAN it lies 74% above the host's phonon bands. The light atom with the largest share is O (49%), which is nearest to O at 1.36 Å and Zn at 2.02 Å. A small gap between its levels may soften it.", "r²SCAN": 1015.0, "HSE06": 1283.0, "RPBE": 907.0}], "agreement": {"margin": 10.0, "all methods": {"on_each_member's_sign": {"agree": 2, "disagree": 0}, "on_each_pair's_order": {"agree": 0, "disagree": 0, "too_close_to_tell": 1}}, "HSE06 against r²SCAN": {"on_each_member's_sign": {"agree": 2, "disagree": 0}, "on_each_pair's_order": {"agree": 1, "disagree": 0}, "mean_difference": 188.0, "mean_absolute_difference_as_percent_of_the_mean_size": 19.3, "mean_absolute_difference_in_changes_between_members_as_percent_of_their_mean_size": 196.3}, "RPBE against r²SCAN": {"on_each_member's_sign": {"agree": 2, "disagree": 0}, "on_each_pair's_order": {"agree": 0, "disagree": 0, "too_close_to_tell": 1}, "mean_difference": -66.0, "mean_absolute_difference_as_percent_of_the_mean_size": 6.8, "mean_absolute_difference_in_changes_between_members_as_percent_of_their_mean_size": 103.7}}}]}